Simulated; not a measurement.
{"material": "Pnma Cs₂S(100) on I4₁/amd TiO₂(112)", "family": "junctions of semiconductors and insulators", "design": {"substrate": "TiO2 I4_1/amd", "film": "Cs2S", "fit": 1}, "method": "One abrupt interface between two stoichiometric slabs in vacuum, at 0 K, with the film strained to the substrate. Indices are on the axes of each space group's standard setting. Each crystal was relaxed beforehand in r²SCAN+rVV10 in VASP. The learned potential PET-MAD ranked its faces and endings, and with D3 chose the arrangement, and but for magnetic metals and some other magnets set the film's thinning and inner displacements and each slab's far face, which DFT holds as they are. r²SCAN+rVV10 in our DFT code (PAW, 480 eV, dipole correction) relaxed up to 6 Å on each side of the interface, and the same atoms of each slab alone, for up to three pairs of endings. The values are those of the pair with the highest work of separation less the cost of its two cuts, which is the potential's less what the bare slabs gain in DFT. Band edges are those of the unstrained bulk crystals in HSE06, plus any spin–orbit shift from r²SCAN in VASP, lined up by the atoms' potentials in each slab's middle, and followed to the interface along any field there.", "check_against_measurements": {"summary": "The valence offsets were compared with published measurements on 103 pairs, whatever face was measured, and the conduction offsets on 40, many of them derived from measured gaps. They were 0.91 and 0.93 eV off (root mean square). Half of the valence offsets were within 0.38 eV, but 19 missed by over 1 eV, and the worst by 3.9 eV. Sorted afterwards, those with a face that is said to be made neutral by a partly filled plane, or with a warning of a field, did no better than predicting no change, and those with a gap of over 6 eV were about 1.2 eV off. The work and the dipole are unchecked. About a fifth of the library was added after this comparison: most of its magnets, ordered alloys and semimetals, every crystal of over 24 atoms, and those with Pr, Nd or a noble gas.", "properties": {"valence offset": {"bar": "missed, with a mean error in a change of 0.92 eV, against a bar of 0.35 and 1.76 for predicting no change", "least_change_taken_as_resolved": "0.95 eV"}, "conduction offset": {"bar": "missed, with a mean error in a change of 0.70 eV, against a bar of 0.35 and 1.42 for predicting no change", "least_change_taken_as_resolved": "0.95 eV"}}}, "known_limit": "Our DFT code often warns that a k-mesh, which is shifted off Γ, lacks the crystal's symmetry. For 107 bulk crystals with that warning, the HSE06 gaps were within 0.1 eV of VASP's. Its effect on the slabs is untested.", "warnings": ["Nothing tests how far the two crystals would react in time, or whether this interface could be grown. Other faces, endings or oxygen contents can give very different values."], "caution": "Some of these results are doubtful; see the notes after them.", "substrate": {"formula": "TiO2", "space_group": "I4_1/amd", "lattice_lengths_A": [3.785, 3.785, 9.516], "face": "(112)", "cells_in_the_ending": 1, "outer_planes_before_relaxing": "O₂, Ti₂ at 1.0 Å, O₂ at 1.9 Å, O₂ at 2.3 Å", "on_the_relaxed_bare_face": "each element's outermost atom lies at a depth of 0.0 Å for O and 1.0 Å for Ti", "hse06_gap_eV": 3.59, "r2scan_rvv10_gap_without_spin_orbit_coupling_eV": 2.48, "spin_orbit_coupling_included": false, "bare_ionisation_energy_eV": 8.77, "bare_electron_affinity_eV": 5.17}, "film": {"formula": "Cs2S", "space_group": "Pnma", "lattice_lengths_A": [8.469, 5.354, 10.415], "face": "(100)", "cells_in_the_ending": 1, "outer_planes_before_relaxing": "Cs, Cs at 1.5 Å, S₂ at 2.3 Å", "on_the_relaxed_bare_face": "each element's outermost atom lies at a depth of 0.0 Å for Cs and 1.7 Å for S", "note": "The lattice lengths are the unstrained crystal's, and the bare levels the strained film's.", "hse06_gap_eV": 3.22, "r2scan_rvv10_gap_without_spin_orbit_coupling_eV": 2.75, "spin_orbit_coupling_included": true, "bare_ionisation_energy_eV": 2.54, "bare_electron_affinity_eV": -0.68}, "fit": "1 cell of Cs₂S(100) on 2 of TiO₂(112), with [010] along [11-1], in 58.5 Å² and 126 atoms; the film is strained by +2.8% and +2.0% in the plane and −2.8% along its normal", "values": {"valence_offset_eV": 3.02, "conduction_offset_eV": 2.65, "work_of_separation_J_per_m2": 0.4, "shortest_distance_across_A": 3.09, "interface_dipole_eV": -3.21, "alignment": "staggered (type II), with the lower conduction edge in TiO₂ and the higher valence edge in Cs₂S"}, "standard_errors": {"work_of_separation_J_per_m2": 0.02, "valence_offset_eV": 0.2, "conduction_offset_eV": 0.2, "interface_dipole_eV": 0.36, "shortest_distance_across_A": 0.02}, "definitions": {"valence_offset_eV": "The film's valence edge less the substrate's.", "conduction_offset_eV": "The film's conduction edge less the substrate's.", "work_of_separation_J_per_m2": "The energy to part the interface into two relaxed slabs, with the film still strained.", "shortest_distance_across_A": "The shortest distance between an atom of the substrate and one of the film.", "interface_dipole_eV": "How far joining raises the film's levels against the substrate's, from where a common vacuum level puts them.", "standard_errors": "Rough allowances for tied endings, a field in a slab, charge in r²SCAN's bands or a semimetal's gap on the k-mesh. They aren't statistical, and leave out the method's own error."}, "search": ["the learned potential PET-MAD, with D3's dispersion, relaxed 32 placings of 2 pairs of endings, and has a work of separation of 0.57 J/m² for this one", "TiO₂ ends, before relaxing and in one cell of its face, in O₂, Ti₂ at 1.0 Å, O₂ at 1.9 Å, O₂ at 2.3 Å", "Cs₂S ends, before relaxing and in one cell of its face, in Cs, Cs at 1.5 Å, S₂ at 2.3 Å"], "other_endings": ["in the same DFT with Cs₂S ending in Cs, Cs at 1.0 Å, S₂ at 1.9 Å, Cs at 2.8 Å, which ranks 0.03 J/m² behind: valence offset +3.05 eV, conduction offset +2.68 eV, dipole −2.61 eV and work of separation 0.35 J/m², with a bare ionisation energy of 3.11 eV for Cs₂S and Cs–O nearest across (its joined cell's furthest atom, of Cs, moved 0.73 Å; less sure, for a field in a slab and charge in r²SCAN's own bands)", "another pair of endings ties with the first, in this ranking or in the potential's alone, so its values could have come first"], "bonding": "shortest distance across 3.09 Å (Cs–O, the film's atom first); contacts within 1.17 times their covalent radii and 0.7 Å of both atoms' shortest: Cs–O 8.6 per nm² at 3.09–3.34 Å", "structure": {"cell_A": [[0.0, 5.459, 0.0], [-10.706, 0.0, 0.0], [0.0, 0.0, 56.0]], "symbols": "O O Ti Ti O O O O Ti Ti O O O O Ti Ti O O O O Ti Ti O O O O Ti Ti O O O O Ti Ti O O O O Ti Ti O O O O Ti Ti O O O O Ti Ti O O O O Ti Ti O O O O Ti Ti O O O O Ti Ti O O O O Ti Ti O O O O Ti Ti O O O O Ti Ti O O O O Ti Ti O O Cs Cs S S Cs Cs Cs Cs S S Cs Cs Cs Cs S S Cs Cs Cs Cs S S Cs Cs Cs Cs S S Cs Cs", "substrate_atoms": 96, "positions_from_the_learned_potential_A": [[-1.26, 4.95, 7.62], [-0.08, 2.22, 7.62], [-1.13, 1.0, 8.61], [-0.22, 3.73, 8.61], [-10.64, 0.15, 9.6], [-1.41, 2.88, 9.6], [-4.02, 3.52, 9.86], [-2.67, 0.79, 9.86], [-3.93, 5.18, 10.89], [-2.76, 2.45, 10.89], [-2.67, 4.19, 11.86], [-4.03, 1.46, 11.85], [-1.36, 2.12, 12.24], [-10.68, 4.85, 12.24], [-1.34, 3.83, 13.2], [-0.0, 1.1, 13.2], [-0.0, 2.83, 14.17], [-1.34, 0.1, 14.17], [-4.01, 0.79, 14.56], [-2.68, 3.52, 14.56], [-4.01, 2.52, 15.53], [-2.68, 5.25, 15.53], [-2.68, 1.52, 16.51], [-4.01, 4.25, 16.51], [-1.34, 4.94, 16.89], [-0.0, 2.21, 16.89], [-1.34, 1.21, 17.87], [0.0, 3.94, 17.87], [-0.0, 0.21, 18.84], [-1.34, 2.94, 18.84], [-4.01, 3.62, 19.23], [-2.68, 0.9, 19.23], [-4.01, 5.35, 20.2], [-2.68, 2.62, 20.2], [-2.63, 4.34, 21.18], [-4.06, 1.61, 21.18], [-1.36, 2.24, 21.59], [-10.68, 4.97, 21.58], [-1.26, 3.99, 22.5], [-0.06, 1.27, 22.52], [-0.02, 2.89, 23.61], [-1.32, 0.17, 23.6], [-4.06, 0.83, 23.77], [-2.65, 3.57, 23.77], [-3.84, 2.74, 24.77], [-2.87, 0.0, 24.76], [-2.83, 1.5, 25.83], [-3.85, 4.23, 25.85], [-6.62, 4.95, 7.62], [-5.43, 2.22, 7.62], [-6.48, 1.0, 8.61], [-5.57, 3.73, 8.61], [-5.29, 0.15, 9.6], [-6.76, 2.88, 9.6], [-9.37, 3.52, 9.86], [-8.03, 0.79, 9.86], [-9.29, 5.18, 10.89], [-8.11, 2.45, 10.89], [-8.02, 4.19, 11.86], [-9.38, 1.46, 11.85], [-6.72, 2.12, 12.24], [-5.33, 4.85, 12.24], [-6.69, 3.83, 13.2], [-5.35, 1.1, 13.2], [-5.35, 2.83, 14.17], [-6.69, 0.1, 14.17], [-9.37, 0.79, 14.56], [-8.03, 3.52, 14.56], [-9.37, 2.52, 15.53], [-8.03, 5.25, 15.53], [-8.03, 1.52, 16.51], [-9.37, 4.25, 16.51], [-6.69, 4.94, 16.89], [-5.35, 2.21, 16.89], [-6.69, 1.21, 17.87], [-5.35, 3.94, 17.87], [-5.35, 0.21, 18.84], [-6.69, 2.94, 18.84], [-9.37, 3.62, 19.23], [-8.03, 0.9, 19.23], [-9.37, 5.35, 20.2], [-8.03, 2.62, 20.2], [-7.99, 4.34, 21.19], [-9.4, 1.61, 21.19], [-6.72, 2.24, 21.58], [-5.33, 4.97, 21.58], [-6.63, 4.01, 22.51], [-5.44, 1.27, 22.49], [-5.39, 2.9, 23.6], [-6.69, 0.17, 23.59], [-9.42, 0.8, 23.82], [-7.99, 3.54, 23.8], [-9.14, 2.67, 24.8], [-8.24, 5.41, 24.81], [-8.11, 1.45, 25.83], [-9.28, 4.16, 25.84], [-6.66, 0.63, 48.38], [-9.81, 3.36, 47.3], [-6.16, 3.35, 46.56], [-0.43, 0.63, 45.99], [-3.77, 0.62, 45.71], [-8.19, 0.62, 44.44], [-1.33, 3.35, 43.99], [-5.62, 3.35, 43.13], [-8.99, 3.35, 42.35], [-3.63, 0.62, 42.17], [-0.25, 0.62, 41.46], [-6.66, 0.61, 40.39], [-2.92, 3.34, 40.01], [-9.34, 3.33, 38.94], [-5.95, 3.33, 38.24], [-0.6, 0.6, 38.05], [-3.98, 0.6, 37.35], [-8.28, 0.61, 36.28], [-1.31, 3.34, 35.9], [-5.6, 3.35, 34.83], [-8.99, 3.35, 34.12], [-3.63, 0.62, 33.94], [-0.27, 0.63, 33.05], [-6.58, 0.61, 32.07], [-2.85, 3.34, 31.55], [-9.15, 3.39, 30.37], [-5.83, 3.34, 30.13], [-0.83, 0.68, 29.75], [-4.89, 0.58, 28.33], [-1.28, 3.38, 27.73]], "relaxed_positions_A": [[-1.26, 4.95, 7.62], [-0.08, 2.22, 7.62], [-1.13, 1.0, 8.61], [-0.22, 3.73, 8.61], [-10.64, 0.15, 9.6], [-1.41, 2.88, 9.6], [-4.02, 3.52, 9.86], [-2.67, 0.79, 9.86], [-3.93, 5.18, 10.89], [-2.76, 2.45, 10.89], [-2.67, 4.19, 11.86], [-4.03, 1.46, 11.85], [-1.36, 2.12, 12.24], [-10.68, 4.85, 12.24], [-1.34, 3.83, 13.2], [0.0, 1.1, 13.2], [0.0, 2.83, 14.17], [-1.34, 0.1, 14.17], [-4.01, 0.79, 14.56], [-2.68, 3.52, 14.56], [-4.01, 2.52, 15.53], [-2.68, 5.25, 15.53], [-2.68, 1.52, 16.51], [-4.01, 4.25, 16.51], [-1.34, 4.94, 16.89], [0.0, 2.21, 16.89], [-1.34, 1.21, 17.87], [0.0, 3.94, 17.87], [0.0, 0.21, 18.84], [-1.34, 2.94, 18.84], [-4.01, 3.62, 19.23], [-2.68, 0.9, 19.23], [-4.01, 5.35, 20.2], [-2.68, 2.62, 20.2], [-2.65, 4.34, 21.19], [-4.04, 1.61, 21.18], [-1.35, 2.26, 21.57], [-10.69, 4.99, 21.57], [-1.27, 4.0, 22.5], [-0.06, 1.29, 22.52], [0.0, 2.91, 23.59], [-1.33, 0.19, 23.59], [-4.07, 0.83, 23.8], [-2.63, 3.55, 23.81], [-3.84, 2.73, 24.78], [-2.88, -0.01, 24.77], [-2.82, 1.49, 25.83], [-3.88, 4.22, 25.84], [-6.62, 4.95, 7.62], [-5.43, 2.22, 7.62], [-6.48, 1.0, 8.61], [-5.57, 3.73, 8.61], [-5.29, 0.15, 9.6], [-6.76, 2.88, 9.6], [-9.37, 3.52, 9.86], [-8.03, 0.79, 9.86], [-9.29, 5.18, 10.89], [-8.11, 2.45, 10.89], [-8.02, 4.19, 11.86], [-9.38, 1.46, 11.85], [-6.72, 2.12, 12.24], [-5.33, 4.85, 12.24], [-6.69, 3.83, 13.2], [-5.35, 1.1, 13.2], [-5.35, 2.83, 14.17], [-6.69, 0.1, 14.17], [-9.37, 0.79, 14.56], [-8.03, 3.52, 14.56], [-9.37, 2.52, 15.53], [-8.03, 5.25, 15.53], [-8.03, 1.52, 16.51], [-9.37, 4.25, 16.51], [-6.69, 4.94, 16.89], [-5.35, 2.21, 16.89], [-6.69, 1.21, 17.87], [-5.35, 3.94, 17.87], [-5.35, 0.21, 18.84], [-6.69, 2.94, 18.84], [-9.37, 3.62, 19.23], [-8.03, 0.9, 19.23], [-9.37, 5.35, 20.2], [-8.03, 2.62, 20.2], [-8.01, 4.34, 21.19], [-9.39, 1.61, 21.19], [-6.71, 2.26, 21.56], [-5.34, 4.99, 21.57], [-6.64, 4.03, 22.51], [-5.43, 1.28, 22.5], [-5.36, 2.93, 23.58], [-6.71, 0.19, 23.58], [-9.43, 0.79, 23.84], [-7.96, 3.53, 23.83], [-9.14, 2.66, 24.8], [-8.25, 5.39, 24.83], [-8.11, 1.43, 25.83], [-9.31, 4.15, 25.83], [-6.59, 0.64, 48.18], [-9.75, 3.37, 47.11], [-6.09, 3.36, 46.36], [-0.36, 0.64, 45.8], [-3.7, 0.63, 45.52], [-8.12, 0.63, 44.24], [-1.26, 3.36, 43.79], [-5.55, 3.36, 42.93], [-8.92, 3.36, 42.15], [-3.56, 0.63, 41.97], [-0.18, 0.63, 41.27], [-6.6, 0.62, 40.2], [-2.85, 3.35, 39.81], [-9.27, 3.34, 38.74], [-5.88, 3.34, 38.04], [-0.53, 0.62, 37.86], [-3.91, 0.61, 37.15], [-8.21, 0.62, 36.08], [-1.24, 3.35, 35.7], [-5.53, 3.36, 34.63], [-8.92, 3.36, 33.92], [-3.56, 0.63, 33.74], [-0.2, 0.63, 33.02], [-6.6, 0.63, 32.03], [-2.8, 3.36, 31.49], [-9.17, 3.38, 30.3], [-5.83, 3.35, 30.1], [-0.88, 0.68, 29.7], [-4.69, 0.6, 28.38], [-1.19, 3.39, 27.64]], "largest_force_eV_per_A": 0.044}, "notes_on_the_results": {"warnings": ["The slab of TiO₂ carries a field, by which its levels are put 0.23 eV lower at the interface than in its middle. The values are less sure for that.", "In r²SCAN's narrower gaps the two crystals' bands overlap, so charge that passes between them may make the offsets too small."]}, "run_times": ["structure search with the learned potential PET-MAD and D3 (126 atoms): 220 s on 16 vCPUs (Intel Xeon).", "r²SCAN+rVV10 potentials and edges of a bulk crystal in our DFT code, 2 runs (6 to 12 atoms): 7 to 11 s each on 16 vCPUs (AMD EPYC, Intel Xeon).", "HSE06 band edges of a bulk crystal in our DFT code, 2 runs (6 to 12 atoms): 7 to 8 s each on 16 vCPUs (AMD EPYC).", "r²SCAN+rVV10 relaxation of a slab in our DFT code, 5 runs (30 to 126 atoms): 35 to 585 s each on 16 vCPUs (AMD EPYC, Intel Xeon).", "r²SCAN+rVV10 single point of a slab in our DFT code, 5 runs (30 to 126 atoms): 13 to 174 s each on 16 vCPUs (AMD EPYC, Intel Xeon)."]}